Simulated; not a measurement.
{"formula": "Fr5HBr4", "space_group": "I4/mmm", "property": "orbital make-up of the electronic states", "method": {"name": "r²SCAN+rVV10, with Löwdin's projections of the states", "program": "our DFT code", "known_error": "In our tests on 61 crystals, our DFT code and VASP agreed within 0.05 eV on a centre and 1 point on a share nine times in ten, but another choice of orbitals often changes a share by 10 to 60% of itself, and typically moves a centre by 0.1 eV, or by 0.3 for an early metal's d and 0.7 for a metal's p."}, "notes": ["Our DFT code projects the states on free atoms' orbitals, made orthogonal by Löwdin's method, and our own script averages over energy, so counts and shares are approximate.", "A shell's centre is the mean energy of the middle 80% of its filled states, over all its element's atoms, and its marks are the means around their 10% and 90% points. Its count includes its share of the bonds, so a formally empty shell has one too.", "Energies are from the valence-band top, and states are counted down to −12 eV, or −17 for Br 4p. A shell may have gaps between its marks, so its centre is a mean and needn't be a level. Weight in a distant band can pull a mark far out, and the centre too.", "The shares of the highest filled and the lowest empty state are means over any states that are degenerate with them. Those within 0.3 eV can differ, since a flatter band nearby can outweigh that state.", "These states are calculated without spin–orbit coupling, which would split Br 4p.", "The remaining notes are on the crystal's structure and ground state.", "Nearly all the compounds of Fr from which the hull is built are copies of like elements' compounds, so a missing competing phase is likelier than usual.", "The gap in r²SCAN+rVV10 is typically 20 to 30% too narrow, by our tests."], "caution": "Some of these results are doubtful; see the notes after them.", "structure": {"cell": {"a": 5.152, "c": 36.022}, "sites": [["Fr", "2a", 0, 0, 0], ["Fr", "4e", 0, 0, 0.2006], ["Fr", "4e", 0, 0, 0.407], ["H", "2b", 0, 0, 0.5], ["Br", "4e", 0, 0, 0.0994], ["Br", "4e", 0, 0, 0.3036]], "relaxed_in": "r²SCAN+rVV10", "starting_structure": "a guess, made by putting other elements into another crystal's structure, with its cell estimated from like compounds, by learned potentials and a fit to DFT's volumes"}, "values": {"filled_shells": {"H 1s": {"electrons_per_atom": 1.6, "centre_eV": -0.23, "lower_mark_eV": -0.5, "upper_mark_eV": -0.1}, "Br 4p": {"electrons_per_atom": 5.8, "centre_eV": -2.21, "lower_mark_eV": -2.7, "upper_mark_eV": -1.9}}, "shares_within_0.3_eV_of_the_valence_band_top_percent": {"H 1s": 82, "Br 4p": 1, "the rest": 16}, "shares_within_0.3_eV_of_the_conduction_band_bottom_percent": {"H 1s": 3, "Br 4p": 2, "the rest": 95}, "shares_of_the_highest_filled_state_percent": {"H 1s": 87, "Br 4p": 1, "the rest": 12}, "shares_of_the_lowest_empty_state_percent": {"Br 4p": 1, "the rest": 99}}, "ground_state": {"method": "r²SCAN+rVV10", "program": "our DFT code", "energy_above_hull_meV_per_atom": 66, "magnetic_order": "none"}, "notes_on_the_results": {"notes": ["The rest of the states lies in shells that aren't named, such as most elements' outer s, or in no orbital, as between the atoms. At the conduction-band bottom it is so large that the named shells are a poor description. Most metals' empty p shells aren't projected on, so their neighbours' counts and shares take in part of that weight."]}, "run_times": {"this_property": ["Our DFT code, r²SCAN+rVV10 single point with density of states (10 atoms, 5×5×5 k-mesh, 11×11×11 k-mesh for the density of states): 49 s on 16 vCPUs (Intel Xeon)."]}}